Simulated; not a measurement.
{"series": "Selective deposition: HfCl₄ [hafnium tetrachloride] on a layer of benzaldehyde on each surface", "what_changes": "the surface", "about": "These values are gathered from the members' own records, and the series may have further members that aren't given here. A pair of members is compared in the methods that have both. The methods disagree on it if two put it in opposite orders, each by more than any stated margin, and it's otherwise too close to tell if one is within that margin. Signs are counted likewise. A percentage is null where the mean size is within the margin. Agreement between methods doesn't show that they're right.", "quantities": [{"quantity": "the whole precursor's adsorption energy on the full layer, in eV", "methods_and_checks": ["Plane-wave PAW DFT on slabs in the DFT code. Learned potentials proposed the structures, r²SCAN+rVV10 converged them, and any other method is a single point on those. Energies have no zero-point terms. Each member has the fastest of its searched reactions, by transition-state theory at 250 °C and 10 Pa, so the sort can change along the series. A product can fall back until its by-product leaves, or until a further step uses it up, which is assumed to take a second. An H atom that splits off an arriving molecule on a metal is assumed not to return. The layer is one packing in a small periodic cell, on an ideal slab, and a missing molecule repeats in every cell. A real layer has a range of gaps, and boundaries and dirt, and can spread aside to make room. A co-reactant can also change it, as by hydrolysing a silane's remaining ligands. So these numbers don't say whether a real film grows. No barrier in a layer has been checked against a measurement. Forty cases on layers were searched again, from another seed and with twice the effort. In r²SCAN+rVV10, 76 bound states moved by 0.06 eV on average (5% of the binding), and three were lower by 0.2 to 0.9 eV. 126 reactions' tops moved by 0.15 eV (13% of their mean distance from the gas's level): 12 were lower by 0.2 to 1.3 eV, and 14 higher by 0.2 to 1.0. So the fastest rate at 250 °C moved over a hundredfold on 17 of 75 faces. Both searches share their potentials and their rules for sites, and can miss the same path. These are calculated steps on ideal slabs, and no forecast of whether or where a film grows, even where the methods agree. A rule that we built on such steps called 22 of 50 published cases of selective deposition rightly (44%), where always saying “no selectivity” gets 25."], "members": [{"member": "bare Ru(0001)", "r²SCAN+rVV10": -1.31, "rev-vdW-DF2": -1.03, "optB88-vdW": -1.22}, {"member": "bare W(110)", "r²SCAN+rVV10": -1.62, "rev-vdW-DF2": -1.23, "optB88-vdW": -1.3}], "agreement": {"margin": 0.1, "all methods": {"on_each_member's_sign": {"agree": 2, "disagree": 0}, "on_each_pair's_order": {"agree": 0, "disagree": 0, "too_close_to_tell": 1}}, "rev-vdW-DF2 against r²SCAN+rVV10": {"on_each_member's_sign": {"agree": 2, "disagree": 0}, "on_each_pair's_order": {"agree": 1, "disagree": 0}, "mean_difference": 0.335, "mean_absolute_difference_as_percent_of_the_mean_size": 22.9, "mean_absolute_difference_in_changes_between_members_as_percent_of_their_mean_size": 35.5}, "optB88-vdW against r²SCAN+rVV10": {"on_each_member's_sign": {"agree": 2, "disagree": 0}, "on_each_pair's_order": {"agree": 0, "disagree": 0, "too_close_to_tell": 1}, "mean_difference": 0.205, "mean_absolute_difference_as_percent_of_the_mean_size": 14.0, "mean_absolute_difference_in_changes_between_members_as_percent_of_their_mean_size": 74.2}}}, {"quantity": "the whole precursor's adsorption energy on the layer with one molecule missing, in eV", "methods_and_checks": ["Plane-wave PAW DFT on slabs in the DFT code. Learned potentials proposed the structures, r²SCAN+rVV10 converged them, and any other method is a single point on those. Energies have no zero-point terms. Each member has the fastest of its searched reactions, by transition-state theory at 250 °C and 10 Pa, so the sort can change along the series. A product can fall back until its by-product leaves, or until a further step uses it up, which is assumed to take a second. An H atom that splits off an arriving molecule on a metal is assumed not to return. The layer is one packing in a small periodic cell, on an ideal slab, and a missing molecule repeats in every cell. A real layer has a range of gaps, and boundaries and dirt, and can spread aside to make room. A co-reactant can also change it, as by hydrolysing a silane's remaining ligands. So these numbers don't say whether a real film grows. No barrier in a layer has been checked against a measurement. Forty cases on layers were searched again, from another seed and with twice the effort. In r²SCAN+rVV10, 76 bound states moved by 0.06 eV on average (5% of the binding), and three were lower by 0.2 to 0.9 eV. 126 reactions' tops moved by 0.15 eV (13% of their mean distance from the gas's level): 12 were lower by 0.2 to 1.3 eV, and 14 higher by 0.2 to 1.0. So the fastest rate at 250 °C moved over a hundredfold on 17 of 75 faces. Both searches share their potentials and their rules for sites, and can miss the same path. These are calculated steps on ideal slabs, and no forecast of whether or where a film grows, even where the methods agree. A rule that we built on such steps called 22 of 50 published cases of selective deposition rightly (44%), where always saying “no selectivity” gets 25."], "members": [{"member": "bare Ru(0001)", "r²SCAN+rVV10": -1.63, "rev-vdW-DF2": -1.28, "optB88-vdW": -1.45}, {"member": "bare W(110)", "r²SCAN+rVV10": -2.98, "rev-vdW-DF2": -2.63, "optB88-vdW": -2.64}], "agreement": {"margin": 0.1, "all methods": {"on_each_member's_sign": {"agree": 2, "disagree": 0}, "on_each_pair's_order": {"agree": 1, "disagree": 0}}, "rev-vdW-DF2 against r²SCAN+rVV10": {"on_each_member's_sign": {"agree": 2, "disagree": 0}, "on_each_pair's_order": {"agree": 1, "disagree": 0}, "mean_difference": 0.35, "mean_absolute_difference_as_percent_of_the_mean_size": 15.2, "mean_absolute_difference_in_changes_between_members_as_percent_of_their_mean_size": 0.0}, "optB88-vdW against r²SCAN+rVV10": {"on_each_member's_sign": {"agree": 2, "disagree": 0}, "on_each_pair's_order": {"agree": 1, "disagree": 0}, "mean_difference": 0.26, "mean_absolute_difference_as_percent_of_the_mean_size": 11.3, "mean_absolute_difference_in_changes_between_members_as_percent_of_their_mean_size": 11.9}}}]}